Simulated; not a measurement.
{"series": "Adsorption of the chlorosilanes on hydroxylated hexagonal La₂O₃(0001), with 10.0 OH per nm², beyond DFT", "what_changes": "the number of Cl", "about": "These values are gathered from the members' own records, and the series may have further members that aren't given here. A pair of members is compared in the methods that have both. The methods disagree on it if two put it in opposite orders, each by more than any stated margin, and it's otherwise too close to tell if one is within that margin. Signs are counted likewise. A percentage is null where the mean size is within the margin. Agreement between methods doesn't show that they're right.", "quantities": [{"quantity": "adsorption energy, in eV", "methods_and_checks": ["Plane-wave PAW DFT, with one adsorbate in a periodic slab's cell. A learned potential proposed the poses, r²SCAN+rVV10 relaxed the best, and the other functionals took its lowest structure, which they relaxed again on metals and left as it was elsewhere, so another form may be lower in them. Each value is for the lowest structure found in which the adsorbate stays whole, counted from the clean slab and the free adsorbate, and is negative for binding. A member that reacted in every start, or in effect in its lowest structure, is missing. Reactions weren't searched for and no barrier was calculated, so a member with no remark on a lower product may be only metastable too. Members can also differ in their cell, as each one's coverage shows, and unlike surfaces in their slab's thickness and in how fully they're ended. The methods beyond DFT are single points on r²SCAN+rVV10's structures. The RPA takes the whole slab and PBEsol's orbitals, and rSE adds renormalised single excitations. A CCSD(T)-corrected value is RPA+rSE's on the slab, or failing that r²SCAN+rVV10's, plus CCSD(T)'s difference from it on a capped cluster."], "members": [{"member": "SiH4", "note": "0.8 per nm²; Si bonded to the surface's O at 1.94 Å; counted from a metastable form of the clean slab; in r²SCAN+rVV10 its class is unchecked against measurements; in RPA+rSE its class is unchecked against measurements; a value beyond DFT has a doubt", "RPA+rSE": -0.29, "RPA": -0.16, "r²SCAN+rVV10": -0.39, "rev-vdW-DF2": -0.25, "RPBE-D3": -0.23, "HSE06-D3": -0.56, "ωB97M-V": -0.38}, {"member": "SiCl4", "note": "0.8 per nm²; Si bonded to the surface's O at 1.60 Å, hydrogen-bonded, with 1 O–H bond of the slab opened; counted from a metastable form of the clean slab; the search also met a lower product of a reaction, at -3.16 eV in r²SCAN+rVV10; in r²SCAN+rVV10 its class is unchecked against measurements; in RPA+rSE its class is unchecked against measurements", "RPA+rSE": -2.38, "RPA": -2.16, "r²SCAN+rVV10": -2.57, "rev-vdW-DF2": -2.28, "RPBE-D3": -2.1, "HSE06-D3": -2.87, "ωB97M-V": -2.56}], "agreement": {"margin": 0.05, "all methods": {"on_each_member's_sign": {"agree": 2, "disagree": 0}, "on_each_pair's_order": {"agree": 1, "disagree": 0}}, "RPA against RPA+rSE": {"on_each_member's_sign": {"agree": 2, "disagree": 0}, "on_each_pair's_order": {"agree": 1, "disagree": 0}, "mean_difference": 0.175, "mean_absolute_difference_as_percent_of_the_mean_size": 13.1, "mean_absolute_difference_in_changes_between_members_as_percent_of_their_mean_size": 4.3}, "r²SCAN+rVV10 against RPA+rSE": {"on_each_member's_sign": {"agree": 2, "disagree": 0}, "on_each_pair's_order": {"agree": 1, "disagree": 0}, "mean_difference": -0.145, "mean_absolute_difference_as_percent_of_the_mean_size": 10.9, "mean_absolute_difference_in_changes_between_members_as_percent_of_their_mean_size": 4.3}, "rev-vdW-DF2 against RPA+rSE": {"on_each_member's_sign": {"agree": 2, "disagree": 0}, "on_each_pair's_order": {"agree": 1, "disagree": 0}, "mean_difference": 0.07, "mean_absolute_difference_as_percent_of_the_mean_size": 5.2, "mean_absolute_difference_in_changes_between_members_as_percent_of_their_mean_size": 2.9}, "RPBE-D3 against RPA+rSE": {"on_each_member's_sign": {"agree": 2, "disagree": 0}, "on_each_pair's_order": {"agree": 1, "disagree": 0}, "mean_difference": 0.17, "mean_absolute_difference_as_percent_of_the_mean_size": 12.7, "mean_absolute_difference_in_changes_between_members_as_percent_of_their_mean_size": 10.5}, "HSE06-D3 against RPA+rSE": {"on_each_member's_sign": {"agree": 2, "disagree": 0}, "on_each_pair's_order": {"agree": 1, "disagree": 0}, "mean_difference": -0.38, "mean_absolute_difference_as_percent_of_the_mean_size": 28.5, "mean_absolute_difference_in_changes_between_members_as_percent_of_their_mean_size": 10.5}, "ωB97M-V against RPA+rSE": {"on_each_member's_sign": {"agree": 2, "disagree": 0}, "on_each_pair's_order": {"agree": 1, "disagree": 0}, "mean_difference": -0.135, "mean_absolute_difference_as_percent_of_the_mean_size": 10.1, "mean_absolute_difference_in_changes_between_members_as_percent_of_their_mean_size": 4.3}}}]}